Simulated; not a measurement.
{"formula": "FrTaN2", "space_group": "I-42d", "property": "Bader charges", "method": {"name": "r²SCAN, with Bader's analysis of the density", "program": "our DFT code", "known_error": "In our tests on over 100 crystals, our DFT code's and VASP's mean charges of an element differed by 0.01 e in the median, and by about 0.3 e at most, in perchlorates, where our DFT code's match a calculation with all the electrons."}, "notes": ["A Bader charge is not an oxidation state: in a salt it's usually smaller, and in an alloy it also counts how the atoms share the space.", "Our own script averages the atoms' charges, and gives any maximum of the density on a bond between two like atoms of a non-metal or metalloid to those atoms.", "The values leave out spin–orbit coupling.", "The remaining notes are on the crystal's structure and ground state.", "Nearly all the compounds of Fr from which the hull is built are copies of like elements' compounds, so a missing competing phase is likelier than usual.", "The gap in r²SCAN is typically 20 to 30% too narrow, by our tests."], "structure": {"cell": {"a": 6.298, "c": 8.91}, "sites": [["Fr", "4a", 0, 0, 0], ["Ta", "4b", 0, 0, 0.5], ["N", "8d", 0.4877, 0.25, 0.125]], "relaxed_in": "r²SCAN", "starting_structure": "a guess, made by putting other elements into another crystal's structure, with its cell estimated from like compounds, by learned potentials and a fit to DFT's volumes"}, "values": {"mean_charges_e": {"Fr": 0.81, "Ta": 2.49, "N": -1.65}, "mean_basin_volumes_Å3": {"Fr": 36.9, "Ta": 12.2, "N": 19.6}}, "ground_state": {"method": "r²SCAN", "program": "our DFT code", "energy_above_hull_meV_per_atom": 0, "magnetic_order": "none"}, "run_times": {"this_property": ["Our DFT code, r²SCAN single point with Bader charges (8 atoms, 6×6×6 k-mesh): 19 s on 4 vCPUs (Intel Xeon)."]}}